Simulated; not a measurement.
{"formula": "LiCrP2S6", "space_group": "C2/c", "property": "altermagnetism and spin splitting", "method": {"name": "r²SCAN+rVV10", "program": "dft", "known_error": "Its classing of a given order agreed with a second analysis for all 137 antiferromagnets in our tests, so it is as sure as the calculated order and structure."}, "notes": ["These values belong to the calculated collinear order, which may well not be the real one, and another order would have others.", "The remaining notes are on the crystal's structure and ground state.", "Without a U, the gap in r²SCAN+rVV10 of a compound with moments on an open d shell can be several times too narrow.", "r²SCAN+rVV10 can choose the wrong magnetic order, or give one to a crystal that really has none."], "values": {"is_altermagnet": false, "largest_spin_moment_within_a_sphere_μB": 2.76}, "structure": {"cell": {"a": 6.778, "b": 10.339, "c": 11.69, "beta": 94.69}, "sites": [["Li", "4e", 0, 0.1508, 0.25], ["Cr", "4e", 0, 0.5126, 0.25], ["P", "8f", 0.1492, 0.1638, 0.7188], ["S", "8f", 0.149, 0.3309, 0.6274], ["S", "8f", 0.1559, 0.3453, 0.1396], ["S", "8f", 0.1947, 0.0043, 0.6241]], "relaxed_in": "r²SCAN+rVV10", "starting_structure": "a guess, made by putting other elements into another crystal's structure, and relaxing or resizing it with learned potentials"}, "ground_state": {"method": "r²SCAN+rVV10", "program": "dft", "energy_above_hull_meV_per_atom": 0, "magnetic_order": "antiferromagnetic"}, "notes_on_the_results": {"notes": ["In the calculated order, spins are parallel out to 5.85 Å, and opposed in half of the Cr–Cr pairs at 6.18 Å and in all at 6.78 Å. The real crystal's pattern can be another.", "It isn't an altermagnet, since a translation takes one spin's atoms to the other's, which makes the two spins' bands the same at every k-point. None of the orders that were searched is one."]}}